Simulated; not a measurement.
{"property": "the binding of an adsorbed atom to a step, and its effect on the step's energy", "crystal": "hcp Ru", "terrace": "(0001)", "step": "the B step (close-packed, with a triangular microfacet)", "guest": "S", "series": ["Adsorbed atoms at the B step (close-packed, with a triangular microfacet) on Ru(0001), by the guest", "S adsorbed at steps, by the surface and its step"], "method": "Plane-wave PAW DFT in VASP 6.6.1, in r²SCAN+rVV10, PBEsol and RPBE, with the datasets S and Ru (made for PBE), a cutoff of 400 eV and 0.3 eV of first-order Methfessel–Paxton smearing, from which the energies are extrapolated to none. In rVV10, b is 11.95. PBEsol relaxed the atoms, keeping their symmetry, until no force passed 0.019 eV/Å, with rough real-space projectors and 5 k-points in the whole zone. Each method's energy is a single point on that structure, stretched to the method's own bulk lattice, on 9 k-points in PBEsol and as dense a mesh in the others. The runs have no spin. There is no spin–orbit, zero-point or thermal term. No reconstruction was tried, though some real faces and edges have one. The slab is a (01-19) vicinal face of 138 atoms, about 5 layers thick with its lowest 69 atoms held, whose terraces are 10.5 Å wide on average, between A and B steps in turn. It has one guest in each 8.1 Å along the steps. All sites share that cell and k-mesh, and the single points have a dipole correction.", "definitions": "The guest was relaxed from 4 hollow, bridge and top sites in the terrace's middle, and from 7 at the step: the hollows beside its edge or its foot, which is the lower terrace's first bare row, and the edge's bridges and tops. Of those starts, 4 were stopped after at most 15 steps, while still moving and over 0.5 eV above the lowest at the same place. Starts that ended alike are listed once, and one that slid to a repeat of a terrace's site nearer to a step is left out, though it can lie lower. Up to three sites at each place, within 0.15 eV of its lowest, then had each method's single point. No vibrations were calculated, so some sites may be saddles. Sites under the surface, at kinks or in place of a host's atom weren't tried, and may lie lower. The binding is the lowest energy in the terrace's middle less the lowest at the step, so a positive one means that the guest gathers at steps. The ratio of occupancies is the Boltzmann factor of that alone, for dilute guests in equilibrium. The change in the step's energy is for moving one guest from the terraces to each 8.1 Å of step. Distances are PBEsol's, with the edge and the terrace's plane taken at the unrelaxed sites, and neighbours' coordinates are along the step, across it towards the lower terrace, and up from the terrace. A change in the work function is from the clean slab's, is converged only to about 0.04 eV, and is left out where a run's density hadn't settled enough for that.", "known_errors": "This method missed our check against 30 observations of whether a guest gathers at steps, which asked it to beat always guessing steps. The sign of r²SCAN+rVV10's binding was right in 27 of the 29 that it was run on, and PBEsol's and RPBE's in 28 of 30, exactly as many as by that guess. Every wrong sign was that of a binding within about 0.06 eV of zero, and r²SCAN+rVV10's for Fe in Pt compared unlike magnetic states. The test is weak: only two of the observed guests stay on terraces, several were seen as rows and not as single atoms, and it doesn't test the binding's size. Those counts are for our usual k-mesh. On a denser one, r²SCAN+rVV10's binding of S on Cu(100) goes from just under zero to 0.02 eV, which makes that sign wrong too. The cell's size is the largest numerical error that we found. In PBEsol tests of guests on Cu, Mo and Ru, terraces about 1.5 times as wide moved the binding by 0.01 to 0.12 eV, which is 5 to 40% of those over 0.1 eV. From five to seven layers, that of Cu in Mo ranged from 0.30 to 0.35 eV. From five to eight, that of In in Cu fell from 0.13 to 0.09 eV, though on a denser k-mesh only from 0.11 to 0.10. Denser meshes moved four guests' bindings by at most 0.02 eV (17%), but that of S on a thinner slab of Cu(100) from 0.03 to 0.06 eV. For 40 guests on Cu and Ag that we chose for their sensitivity to the mesh, one 1.4 times as dense each way as our usual one moved the bindings by a median of 0.03 eV and by at most 0.05 eV, and those over 0.1 eV by 4 to 30%. On Al, a mesh 1.7 times as dense each way as our usual one moved them by up to 0.05 eV, which took that of Ag from 0.25 to 0.20 eV (20%). Relaxing in each method moved those of In and O on Cu, which have no spin, by under 0.01 eV (5%). In r²SCAN+rVV10 it lowered that of Mo in Cu, whose moment differs between methods, by 0.03 eV (19%). Randomly moved starts found no lower site in four cases.", "binding_to_the_step_eV": {"r²SCAN+rVV10": 0.07, "PBEsol": 0.09, "RPBE": 0.12}, "agreement": "The methods agree on its sign, and their range is 53% of their mean.", "lowest_at_the_step": {"r²SCAN+rVV10": "site 3", "PBEsol": "site 3", "RPBE": "site 3"}, "check_of_the_k_mesh": "On the relaxations' mesh, which is about 1.5 times as coarse each way, PBEsol's binding changes by +10 meV (11%), and its energies relative to the terrace by up to 10 meV. The values' own mesh usually errs by much less.", "log10_of_the_ratio_of_the_best_step_site's_occupancy_to_the_best_terrace_site's": {"25 °C": {"r²SCAN+rVV10": 1.1, "PBEsol": 1.6, "RPBE": 1.9}, "200 °C": {"r²SCAN+rVV10": 0.7, "PBEsol": 1.0, "RPBE": 1.2}, "400 °C": {"r²SCAN+rVV10": 0.5, "PBEsol": 0.7, "RPBE": 0.9}}, "change_in_the_step's_energy_at_this_coverage_meV_per_ang": {"r²SCAN+rVV10": -8, "PBEsol": -11, "RPBE": -14}, "clean_A_and_B_steps_mean_energy_from_thicker_slabs_meV_per_ang": {"r²SCAN+rVV10": 229, "PBEsol": 230, "RPBE": 187}, "sites": [{"site": 1, "place": "on the terrace, in an hcp hollow", "nearest_atoms": "3 Ru of the terrace at 2.28 to 2.29 Å", "above_the_terrace's_plane_ang": 1.6, "energy_relative_to_the_lowest_on_the_terrace_eV": {"r²SCAN+rVV10": 0.0, "PBEsol": 0.0, "RPBE": 0.0}, "neighbours_from_the_guest_ang": ["Ru 1.41 0.80 -1.61", "Ru -1.41 0.80 -1.61", "Ru 0.00 -1.66 -1.58"]}, {"site": 2, "place": "on the terrace, in an fcc hollow", "nearest_atoms": "3 Ru of the terrace at 2.31 to 2.32 Å", "above_the_terrace's_plane_ang": 1.71, "energy_relative_to_the_lowest_on_the_terrace_eV": {"r²SCAN+rVV10": 0.15, "PBEsol": 0.13, "RPBE": 0.11}}, {"site": 3, "place": "at the step, in an fcc hollow", "nearest_atoms": "1 Ru of the terrace at 2.31 Å and 2 Ru of the edge at 2.32 Å", "beyond_the_edge_ang": -0.77, "above_the_edge_ang": 1.67, "energy_relative_to_the_lowest_on_the_terrace_eV": {"r²SCAN+rVV10": -0.07, "PBEsol": -0.09, "RPBE": -0.12}, "neighbours_from_the_guest_ang": ["Ru 0.00 -1.54 -1.72", "Ru -1.34 0.68 -1.77", "Ru 1.34 0.68 -1.77"]}, {"site": 4, "place": "at the step", "nearest_atoms": "1 Ru of the foot at 2.29 Å, 2 Ru of the terrace at 2.46 Å and 2 Ru of the edge at 2.59 Å", "beyond_the_edge_ang": 2.1, "above_the_edge_ang": -0.35, "energy_relative_to_the_lowest_on_the_terrace_eV": {"r²SCAN+rVV10": 0.12, "PBEsol": 0.04, "RPBE": 0.19}}, {"site": 5, "place": "at the step, in an hcp hollow", "nearest_atoms": "1 Ru of the edge at 2.30 Å and 2 Ru of the terrace at 2.32 Å", "beyond_the_edge_ang": -1.52, "above_the_edge_ang": 1.62, "energy_above_this_place's_lowest_in_the_relaxations_eV": {"PBEsol": 0.26}}], "clean_slab_in_PBEsol": {"work_function_eV": 4.86, "atom_of_the_terrace": {"neighbours_within_3.1_ang": 9, "filled_d_states'_centre_relative_to_the_Fermi_level_eV": -2.71}, "atom_of_the_foot": {"neighbours_within_3.1_ang": 11, "filled_d_states'_centre_relative_to_the_Fermi_level_eV": -3.09}, "atom_of_the_edge": {"neighbours_within_3.1_ang": 7, "filled_d_states'_centre_relative_to_the_Fermi_level_eV": -2.6}}, "bulk_lattices_ang": {"r²SCAN+rVV10": {"a": 2.701, "c": 4.253}, "PBEsol": {"a": 2.687, "c": 4.235}, "RPBE": {"a": 2.728, "c": 4.299}}, "run_times": ["r²SCAN+rVV10 fit of a bulk lattice, in VASP (2 atoms): 517 s on 16 vCPUs (AMD EPYC).", "PBEsol fit of a bulk lattice, in VASP (2 atoms): 189 s on 16 vCPUs (AMD EPYC).", "RPBE fit of a bulk lattice, in VASP (2 atoms): 158 s on 16 vCPUs (AMD EPYC).", "PBEsol relaxation of a slab, in VASP, 13 runs (46 to 139 atoms): 730 to 4,349 s each on 32 vCPUs (AMD EPYC, Intel Xeon).", "PBEsol relaxation of a slab, in VASP, which ended unfinished, 8 runs (139 atoms): 3,687 to 5,981 s each on 32 vCPUs (AMD EPYC).", "PBEsol single point of a slab, in VASP, 7 runs (138 to 139 atoms): 1,656 to 4,052 s each on 32 vCPUs (AMD EPYC, Intel Xeon).", "r²SCAN+rVV10 single point of a slab, in VASP, 5 runs (139 atoms): 3,637 to 4,671 s each on 32 vCPUs (AMD EPYC, Intel Xeon).", "RPBE single point of a slab, in VASP, 5 runs (139 atoms): 1,972 to 6,165 s each on 32 vCPUs (AMD EPYC, Intel Xeon)."]}